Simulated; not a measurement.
{"formula": "MgPt2Zn3", "space_group": "P6/mmm", "property": "Bader charges", "method": {"name": "r²SCAN, with Bader's analysis of the density", "program": "our DFT code", "known_error": "In our tests on over 100 crystals, our DFT code's and VASP's mean charges of an element differed by 0.01 e in the median, and by about 0.3 e at most, in perchlorates, where our DFT code's match a calculation with all the electrons."}, "notes": ["A Bader charge is not an oxidation state: in a salt it's usually smaller, and in an alloy it also counts how the atoms share the space.", "Our own script averages the atoms' charges, and gives any maximum of the density on a bond between two like atoms of a non-metal or metalloid to those atoms.", "Electrons between the atoms, as in an electride, count as an atom's unless the density has a maximum there.", "The values leave out spin–orbit coupling."], "structure": {"cell": {"a": 9.129, "c": 4.143}, "sites": [["Mg", "1a", 0, 0, 0], ["Mg", "2d", "1/3", "2/3", 0.5], ["Pt", "6l", 0.1866, 0.3732, 0], ["Zn", "3f", 0.5, 0, 0], ["Zn", "6k", 0.2939, 0, 0.5]], "relaxed_in": "r²SCAN", "starting_structure": "a guess, made by putting other elements into a known structure and scaling its cell"}, "values": {"mean_charges_e": {"Mg": 1.61, "Pt": -1.33, "Zn": 0.35}, "mean_basin_volumes_Å3": {"Mg": 7.3, "Pt": 25.2, "Zn": 14.0}}, "ground_state": {"method": "r²SCAN", "program": "our DFT code", "energy_above_hull_meV_per_atom": 56, "magnetic_order": "none"}, "run_times": {"this_property": ["Our DFT code, r²SCAN single point with Bader charges (18 atoms, 432 k-points): 27 s on 16 vCPUs (Intel Xeon)."]}}